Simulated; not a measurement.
{"material": "F-43m InAs(100) on Pnma MoO₃(100)", "family": "junctions of semiconductors and insulators", "design": {"substrate": "MoO3", "film": "InAs", "fit": 1}, "method": "One abrupt interface between two stoichiometric slabs in vacuum, at 0 K, with the film strained to the substrate. Indices are on the axes of each space group's standard setting. Each crystal was relaxed beforehand in r²SCAN+rVV10 in VASP. The learned potential PET-MAD ranked its faces and endings, and with D3 chose the arrangement, and but for magnetic metals and some other magnets set the film's thinning and inner displacements and each slab's far face, which DFT holds as they are. r²SCAN+rVV10 in our DFT code (PAW, 480 eV, dipole correction) relaxed up to 6 Å on each side of the interface, and the same atoms of each slab alone, for up to three pairs of endings. The values are those of the pair with the highest work of separation less the cost of its two cuts, which is the potential's less what the bare slabs gain in DFT. Band edges are those of the unstrained bulk crystals in HSE06, plus any spin–orbit shift from r²SCAN in VASP, lined up by the atoms' potentials in each slab's middle, and followed to the interface along any field there.", "check_against_measurements": {"summary": "The valence offsets were compared with published measurements on 103 pairs, whatever face was measured, and the conduction offsets on 40, many of them derived from measured gaps. They were 0.91 and 0.93 eV off (root mean square). Half of the valence offsets were within 0.38 eV, but 19 missed by over 1 eV, and the worst by 3.9 eV. Sorted afterwards, those with a face that is said to be made neutral by a partly filled plane, or with a warning of a field, did no better than predicting no change, and those with a gap of over 6 eV were about 1.2 eV off. The work and the dipole are unchecked. About a fifth of the library was added after this comparison: most of its magnets, ordered alloys and semimetals, every crystal of over 24 atoms, and those with Pr, Nd or a noble gas.", "properties": {"valence offset": {"bar": "missed, with a mean error in a change of 0.92 eV, against a bar of 0.35 and 1.76 for predicting no change", "least_change_taken_as_resolved": "0.95 eV"}, "conduction offset": {"bar": "missed, with a mean error in a change of 0.70 eV, against a bar of 0.35 and 1.42 for predicting no change", "least_change_taken_as_resolved": "0.95 eV"}}}, "known_limit": "Our DFT code often warns that a k-mesh, which is shifted off Γ, lacks the crystal's symmetry. For 107 bulk crystals with that warning, the HSE06 gaps were within 0.1 eV of VASP's. Its effect on the slabs is untested.", "warnings": ["Nothing tests how far the two crystals would react in time, or whether this interface could be grown. Other faces, endings or oxygen contents can give very different values."], "caution": "Some of these results are doubtful; see the notes after them.", "substrate": {"formula": "MoO3", "space_group": "Pnma", "lattice_lengths_A": [13.616, 3.687, 3.901], "face": "(100)", "cells_in_the_ending": 1, "outer_planes_before_relaxing": "O, MoO at 1.8 Å, O at 2.2 Å", "on_the_relaxed_bare_face": "each element's outermost atom lies at a depth of 0.0 Å for O and 1.7 Å for Mo", "hse06_gap_eV": 3.2, "r2scan_rvv10_gap_without_spin_orbit_coupling_eV": 2.25, "spin_orbit_coupling_included": true, "bare_ionisation_energy_eV": 9.53, "bare_electron_affinity_eV": 6.32}, "film": {"formula": "InAs", "space_group": "F-43m", "lattice_lengths_A": [6.088, 6.088, 6.088], "face": "(100)", "cells_in_the_ending": 2, "outer_planes_before_relaxing": "In, As₂ at 1.5 Å", "on_the_relaxed_bare_face": "each element's outermost atom lies at a depth of 0.0 Å for In and 0.2 Å for As", "note": "The lattice lengths are the unstrained crystal's, and the bare levels the strained film's.", "hse06_gap_eV": 0.29, "r2scan_rvv10_gap_without_spin_orbit_coupling_eV": 0.12, "spin_orbit_coupling_included": true, "bare_ionisation_energy_eV": 4.74, "bare_electron_affinity_eV": 4.45}, "fit": "4 cells of InAs(100) on 5 of MoO₃(100), with [01-1] along [02-1], in 71.9 Å² and 184 atoms; the film is strained by +1.3% and −4.2% in the plane and +1.8% along its normal", "values": {"valence_offset_eV": 2.94, "conduction_offset_eV": 0.03, "work_of_separation_J_per_m2": 0.32, "shortest_distance_across_A": 2.39, "interface_dipole_eV": -1.85, "alignment": "between types I and II, as the two conduction edges are nearly level"}, "standard_errors": {"valence_offset_eV": 0.2, "conduction_offset_eV": 0.2, "interface_dipole_eV": 0.2}, "definitions": {"valence_offset_eV": "The film's valence edge less the substrate's.", "conduction_offset_eV": "The film's conduction edge less the substrate's.", "work_of_separation_J_per_m2": "The energy to part the interface into two relaxed slabs, with the film still strained.", "shortest_distance_across_A": "The shortest distance between an atom of the substrate and one of the film.", "interface_dipole_eV": "How far joining raises the film's levels against the substrate's, from where a common vacuum level puts them.", "standard_errors": "Rough allowances for tied endings, a field in a slab, charge in r²SCAN's bands or a semimetal's gap on the k-mesh. They aren't statistical, and leave out the method's own error."}, "search": ["the learned potential PET-MAD, with D3's dispersion, relaxed 32 placings of 2 pairs of endings, and has a work of separation of 0.46 J/m² for this one", "MoO₃ ends, before relaxing and in one cell of its face, in O, MoO at 1.8 Å, O at 2.2 Å", "InAs(100) is made neutral by a partly filled outer plane, and ends, before relaxing and in 2 cells of its face, in In, As₂ at 1.5 Å"], "other_endings": ["in the same DFT with InAs ending in As, In₂ at 1.5 Å, which ranks 0.17 J/m² behind: valence offset +2.48 eV, conduction offset −0.43 eV, dipole −1.15 eV and work of separation 0.52 J/m², with a bare ionisation energy of 5.90 eV for InAs and As–O nearest across (its joined cell's furthest atom, of In, moved 0.79 Å; less sure, for a field in a slab and next to no gap in the joined cell)"], "bonding": "shortest distance across 2.39 Å (In–O, the film's atom first); contacts within 1.17 times their covalent radii and 0.7 Å of both atoms' shortest: In–O 2.8 per nm² at 2.39–2.43 Å", "structure": {"cell_A": [[-7.374, 3.901, 0.0], [-3.687, -7.803, 0.0], [0.0, 0.0, 60.48]], "symbols": "O Mo O O O O Mo O O Mo O O O O Mo O O Mo O O O O Mo O O Mo O O O O Mo O O Mo O O O O Mo O O Mo O O O O Mo O O Mo O O O O Mo O O Mo O O O O Mo O O Mo O O O O Mo O O Mo O O O O Mo O O Mo O O O O Mo O O Mo O O O O Mo O O Mo O O O O Mo O O Mo O O O O Mo O O Mo O O O O Mo O In As As In In As As In In As As In In As As In In As As In In As As In In As As In In As As In In As As In In As As In In As As In In As As In In As As In In As As In In As As In In As As In", "substrate_atoms": 120, "positions_from_the_learned_potential_A": [[-6.45, -3.79, 7.94], [-6.45, -3.62, 9.59], [-6.46, -1.89, 9.81], [-4.61, -3.92, 10.13], [-6.46, 0.0, 11.97], [-4.61, -2.02, 12.27], [-4.61, -0.29, 12.5], [-4.61, -0.13, 14.16], [-6.45, -2.08, 14.76], [-6.45, -2.25, 16.42], [-6.45, -0.08, 16.65], [-4.61, -1.95, 16.95], [-6.45, -1.95, 18.77], [-4.61, -3.82, 19.08], [-4.61, -1.65, 19.3], [-4.61, -1.82, 20.97], [-6.45, -3.77, 21.56], [-6.47, -3.63, 23.22], [-6.45, -1.9, 23.49], [-4.63, -3.93, 23.82], [-6.45, -0.01, 25.73], [-4.62, -2.05, 25.84], [-4.63, -0.36, 26.15], [-4.66, -0.37, 27.89], [-6.45, 0.11, 7.94], [-6.45, 0.28, 9.59], [-6.46, 2.02, 9.81], [-4.61, -0.02, 10.13], [-10.14, -3.9, 11.97], [-4.61, 1.88, 12.27], [-8.3, -4.19, 12.5], [-8.3, -4.04, 14.16], [-6.45, 1.82, 14.76], [-6.45, 1.65, 16.42], [-10.14, -3.98, 16.65], [-4.61, 1.95, 16.95], [-6.45, 1.95, 18.77], [-4.61, 0.08, 19.08], [-4.61, 2.25, 19.3], [-4.61, 2.08, 20.97], [-6.45, 0.13, 21.56], [-6.45, 0.28, 23.22], [-6.44, 2.02, 23.48], [-4.61, -0.0, 23.86], [-10.12, -3.92, 25.71], [-4.62, 1.86, 26.15], [-8.31, -4.21, 26.27], [-8.43, -3.97, 27.98], [-2.77, -3.79, 7.94], [-2.77, -3.62, 9.59], [-2.77, -1.89, 9.81], [-8.3, -0.02, 10.13], [-2.77, 0.0, 11.97], [-8.3, 1.88, 12.27], [-0.92, -0.29, 12.5], [-0.92, -0.13, 14.16], [-2.77, -2.08, 14.76], [-2.77, -2.25, 16.42], [-2.77, -0.08, 16.65], [-8.3, 1.95, 16.95], [-2.77, -1.95, 18.77], [-8.3, 0.08, 19.08], [-0.92, -1.65, 19.3], [-0.92, -1.82, 20.97], [-2.77, -3.77, 21.56], [-2.77, -3.63, 23.22], [-2.79, -1.89, 23.48], [-8.28, -0.0, 23.75], [-2.78, -0.01, 25.75], [-8.3, 1.9, 26.0], [-0.92, -0.27, 26.25], [-0.86, -0.1, 27.92], [-2.77, 0.11, 7.94], [-2.77, 0.28, 9.59], [-6.46, -5.79, 9.81], [-0.93, -0.02, 10.13], [-6.46, -3.9, 11.97], [-4.61, -5.92, 12.27], [-4.61, -4.19, 12.5], [-4.61, -4.04, 14.16], [-6.45, -5.99, 14.76], [-6.45, -6.15, 16.42], [-6.45, -3.98, 16.65], [-4.61, -5.85, 16.95], [-6.45, -5.85, 18.77], [-0.92, 0.08, 19.08], [-4.61, -5.55, 19.3], [-4.61, -5.72, 20.97], [-2.77, 0.13, 21.56], [-2.76, 0.27, 23.22], [-6.46, -5.8, 23.49], [-0.93, -0.01, 23.77], [-6.5, -3.94, 25.76], [-4.61, -5.96, 25.97], [-4.59, -4.21, 26.1], [-4.42, -3.96, 27.75], [-10.14, -3.79, 7.94], [-10.14, -3.62, 9.59], [-2.77, -5.79, 9.81], [-8.3, -3.92, 10.13], [-2.77, -3.9, 11.97], [-8.3, -2.02, 12.27], [-8.3, -0.29, 12.5], [-8.3, -0.13, 14.16], [-10.14, -2.08, 14.76], [-10.14, -2.25, 16.42], [-2.77, -3.98, 16.65], [-8.3, -1.95, 16.95], [-2.77, -5.85, 18.77], [-8.3, -3.82, 19.08], [-8.3, -1.65, 19.3], [-8.3, -1.82, 20.97], [-10.14, -3.77, 21.56], [-10.14, -3.62, 23.22], [-2.76, -5.79, 23.47], [-8.3, -3.92, 23.81], [-2.74, -3.93, 25.57], [-8.29, -2.03, 26.08], [-8.32, -0.29, 26.22], [-8.39, -0.01, 27.87], [-7.82, 0.62, 52.54], [-2.66, -2.14, 52.37], [-5.6, -0.51, 52.37], [-5.05, 1.6, 50.76], [-6.9, -2.3, 50.8], [-5.07, -3.28, 49.18], [-3.2, 0.63, 49.18], [-7.82, 0.62, 47.68], [-4.14, -1.33, 47.68], [-2.29, -2.3, 46.09], [-5.98, -0.35, 46.09], [-3.21, -4.25, 44.58], [-6.9, -2.3, 44.58], [-5.06, -3.28, 42.99], [-3.21, 0.62, 42.99], [-7.82, 0.62, 41.48], [-4.14, -1.33, 41.48], [-2.29, -2.3, 39.89], [-5.98, -0.35, 39.89], [-3.21, -4.25, 38.38], [-1.37, -0.35, 38.38], [-5.06, -3.28, 36.8], [-3.21, 0.62, 36.8], [-7.82, 0.62, 35.28], [-4.14, -1.33, 35.28], [-2.31, -2.33, 33.7], [-5.97, -0.33, 33.74], [-5.02, 1.6, 32.18], [-6.93, -2.26, 32.23], [-5.26, -3.44, 30.55], [-2.97, 0.98, 30.61], [-4.22, -1.16, 29.98], [-5.98, -5.24, 52.54], [-8.19, -4.09, 52.37], [-3.76, -6.36, 52.37], [-3.21, -4.25, 50.76], [-1.37, -0.35, 50.8], [-6.91, 2.57, 49.18], [-8.73, -1.32, 49.18], [-5.98, -5.23, 47.68], [-9.67, -3.28, 47.68], [-7.82, -4.25, 46.09], [-4.14, -6.2, 46.09], [-5.06, 1.6, 44.58], [-1.37, -0.35, 44.58], [-6.9, 2.58, 42.99], [-8.74, -1.33, 42.99], [-5.98, -5.23, 41.48], [-9.67, -3.28, 41.48], [-7.82, -4.25, 39.89], [-4.14, -6.2, 39.89], [-5.06, 1.6, 38.38], [-6.9, -2.3, 38.38], [-6.9, 2.58, 36.8], [-8.74, -1.33, 36.8], [-5.98, -5.23, 35.28], [-9.67, -3.28, 35.28], [-7.82, -4.25, 33.73], [-4.13, -6.2, 33.71], [-3.27, -4.26, 32.11], [-1.34, -0.39, 32.18], [-7.04, 2.19, 30.58], [-8.63, -1.11, 30.56], [-9.51, -3.45, 29.96]], "relaxed_positions_A": [[-6.45, -3.79, 7.94], [-6.45, -3.62, 9.59], [-6.46, -1.89, 9.81], [-4.61, -3.92, 10.13], [-6.46, 0.0, 11.97], [-4.61, -2.02, 12.27], [-4.61, -0.29, 12.5], [-4.61, -0.13, 14.16], [-6.45, -2.08, 14.76], [-6.45, -2.25, 16.42], [-6.45, -0.08, 16.65], [-4.61, -1.95, 16.95], [-6.45, -1.95, 18.77], [-4.61, -3.82, 19.08], [-4.61, -1.65, 19.3], [-4.61, -1.82, 20.97], [-6.45, -3.77, 21.56], [-6.46, -3.61, 23.23], [-6.46, -1.88, 23.45], [-4.62, -3.89, 23.77], [-6.44, -0.0, 25.56], [-4.62, -2.03, 25.85], [-4.62, -0.29, 26.11], [-4.71, -0.27, 27.82], [-6.45, 0.11, 7.94], [-6.45, 0.28, 9.59], [-6.46, 2.02, 9.81], [-4.61, -0.02, 10.13], [-10.14, -3.9, 11.97], [-4.61, 1.88, 12.27], [-8.3, -4.19, 12.5], [-8.3, -4.04, 14.16], [-6.45, 1.82, 14.76], [-6.45, 1.65, 16.42], [-10.14, -3.98, 16.65], [-4.61, 1.95, 16.95], [-6.45, 1.95, 18.77], [-4.61, 0.08, 19.08], [-4.61, 2.25, 19.3], [-4.61, 2.08, 20.97], [-6.45, 0.13, 21.56], [-6.45, 0.3, 23.23], [-6.45, 2.03, 23.45], [-4.6, 0.02, 23.79], [-10.13, -3.92, 25.57], [-4.62, 1.9, 26.04], [-8.31, -4.15, 26.16], [-8.44, -3.93, 27.86], [-2.77, -3.79, 7.94], [-2.77, -3.62, 9.59], [-2.77, -1.89, 9.81], [-8.3, -0.02, 10.13], [-2.77, 0.0, 11.97], [-8.3, 1.88, 12.27], [-0.92, -0.29, 12.5], [-0.92, -0.13, 14.16], [-2.77, -2.08, 14.76], [-2.77, -2.25, 16.42], [-2.77, -0.08, 16.65], [-8.3, 1.95, 16.95], [-2.77, -1.95, 18.77], [-8.3, 0.08, 19.08], [-0.92, -1.65, 19.3], [-0.92, -1.82, 20.97], [-2.77, -3.77, 21.56], [-2.77, -3.6, 23.23], [-2.78, -1.87, 23.45], [-8.29, 0.02, 23.75], [-2.79, -0.01, 25.63], [-8.31, 1.91, 25.88], [-0.92, -0.25, 26.12], [-0.85, -0.09, 27.79], [-2.77, 0.11, 7.94], [-2.77, 0.28, 9.59], [-6.46, -5.79, 9.81], [-0.93, -0.02, 10.13], [-6.46, -3.9, 11.97], [-4.61, -5.92, 12.27], [-4.61, -4.19, 12.5], [-4.61, -4.04, 14.16], [-6.45, -5.99, 14.76], [-6.45, -6.15, 16.42], [-6.45, -3.98, 16.65], [-4.61, -5.85, 16.95], [-6.45, -5.85, 18.77], [-0.92, 0.08, 19.08], [-4.61, -5.55, 19.3], [-4.61, -5.72, 20.97], [-2.77, 0.13, 21.56], [-2.77, 0.29, 23.23], [-6.46, -5.77, 23.46], [-0.93, 0.02, 23.77], [-6.47, -3.93, 25.65], [-4.62, -5.94, 25.9], [-4.59, -4.18, 26.07], [-4.4, -3.99, 27.73], [-10.14, -3.79, 7.94], [-10.14, -3.62, 9.59], [-2.77, -5.79, 9.81], [-8.3, -3.92, 10.13], [-2.77, -3.9, 11.97], [-8.3, -2.02, 12.27], [-8.3, -0.29, 12.5], [-8.3, -0.13, 14.16], [-10.14, -2.08, 14.76], [-10.14, -2.25, 16.42], [-2.77, -3.98, 16.65], [-8.3, -1.95, 16.95], [-2.77, -5.85, 18.77], [-8.3, -3.82, 19.08], [-8.3, -1.65, 19.3], [-8.3, -1.82, 20.97], [-10.14, -3.77, 21.56], [-10.14, -3.61, 23.23], [-2.76, -5.78, 23.44], [-8.29, -3.9, 23.81], [-2.76, -3.93, 25.51], [-8.29, -2.01, 25.96], [-8.3, -0.24, 26.08], [-8.33, 0.0, 27.73], [-7.81, 0.62, 52.49], [-2.65, -2.13, 52.32], [-5.6, -0.5, 52.32], [-5.04, 1.61, 50.7], [-6.89, -2.3, 50.75], [-5.06, -3.27, 49.12], [-3.19, 0.63, 49.12], [-7.81, 0.63, 47.62], [-4.13, -1.32, 47.62], [-2.28, -2.29, 46.04], [-5.97, -0.34, 46.04], [-3.2, -4.25, 44.52], [-6.89, -2.29, 44.52], [-5.05, -3.27, 42.94], [-3.2, 0.63, 42.94], [-7.81, 0.63, 41.42], [-4.13, -1.32, 41.42], [-2.28, -2.29, 39.84], [-5.97, -0.34, 39.84], [-3.2, -4.25, 38.32], [-1.36, -0.34, 38.32], [-5.05, -3.27, 36.74], [-3.2, 0.63, 36.74], [-7.81, 0.63, 35.23], [-4.13, -1.32, 35.23], [-2.3, -2.31, 33.64], [-5.95, -0.32, 33.67], [-5.01, 1.61, 32.1], [-6.94, -2.26, 32.19], [-5.27, -3.46, 30.51], [-2.96, 0.98, 30.5], [-4.21, -1.18, 30.02], [-5.97, -5.23, 52.49], [-8.18, -4.08, 52.32], [-3.75, -6.35, 52.32], [-3.2, -4.24, 50.7], [-1.36, -0.34, 50.75], [-6.9, 2.58, 49.12], [-8.72, -1.32, 49.12], [-5.97, -5.22, 47.62], [-9.66, -3.27, 47.62], [-7.81, -4.25, 46.04], [-4.13, -6.2, 46.04], [-5.05, 1.61, 44.52], [-1.36, -0.34, 44.52], [-6.89, 2.58, 42.94], [-8.73, -1.32, 42.94], [-5.97, -5.22, 41.42], [-9.66, -3.27, 41.42], [-7.81, -4.25, 39.84], [-4.13, -6.2, 39.84], [-5.05, 1.61, 38.32], [-6.89, -2.29, 38.32], [-6.89, 2.58, 36.74], [-8.73, -1.32, 36.74], [-5.97, -5.22, 35.23], [-9.66, -3.27, 35.23], [-7.82, -4.25, 33.68], [-4.12, -6.21, 33.65], [-3.25, -4.25, 32.08], [-1.31, -0.38, 32.1], [-7.03, 2.19, 30.47], [-8.62, -1.09, 30.5], [-9.54, -3.41, 29.92]], "largest_force_eV_per_A": 0.079}, "notes_on_the_results": {"warnings": ["InAs's bare levels, and so the dipole, are those of its partly filled plane, and may be far from a real surface's. So may the line-up, where the crystals hardly bond.", "r²SCAN all but closes InAs's gap, so its edges are less sure.", "In r²SCAN's narrower gaps the two crystals' bands overlap, so charge that passes between them may make the offsets too small.", "Alone, the slab of InAs has rearranged, moving an atom of In by 1.2 Å, much as in the joined cell. Its bare levels are that slab's, and the work is measured against it."]}, "run_times": ["structure search with the learned potential PET-MAD and D3 (184 atoms): 470 s on 16 vCPUs (Intel Xeon).", "r²SCAN+rVV10 potentials and edges of a bulk crystal in our DFT code, 2 runs (2 to 16 atoms): 4 to 6 s each on 16 vCPUs (AMD EPYC).", "HSE06 band edges of a bulk crystal in our DFT code, 2 runs (2 to 16 atoms): 6 to 13 s each on 16 vCPUs (AMD EPYC, Intel Xeon).", "r²SCAN+rVV10 relaxation of a slab in our DFT code, 6 runs (64 to 184 atoms): 61 to 1,808 s each on 16 vCPUs (AMD EPYC, Intel Xeon).", "r²SCAN+rVV10 single point of a slab in our DFT code, 2 runs (184 atoms): 171 to 287 s each on 60 vCPUs (AMD EPYC, Intel Xeon).", "r²SCAN+rVV10 single point of a slab in our DFT code, 3 runs (64 to 120 atoms): 93 to 147 s each on 16 vCPUs (AMD EPYC, Intel Xeon)."]}